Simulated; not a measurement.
{"material": "R3m BaTiO₃(11-20) on P6₃/mmc CuScO₂(11-22)", "family": "junctions of semiconductors and insulators", "design": {"substrate": "CuScO2", "film": "BaTiO3 R3m", "fit": 1}, "method": "One abrupt interface between two stoichiometric slabs in vacuum, at 0 K, with the film strained to the substrate. The bulk runs that line the slabs up are on that build too, but HSE06's edges are from an earlier one, and keep the places that they have there against the middle of r²SCAN+rVV10's gap. Indices are on the axes of each space group's standard setting. Each crystal was relaxed beforehand in r²SCAN+rVV10 in VASP. The learned potential PET-MAD ranked its faces and endings, and with D3 chose the arrangement, and but for magnetic metals and some other magnets set the film's thinning and inner displacements and each slab's far face, which DFT at first holds as they are. On earlier builds of our DFT code (PAW, 480 eV, dipole correction), r²SCAN+rVV10 first relaxed up to 6 Å on each side of the interface, and the same atoms of each slab alone, for up to three pairs of endings. The reported pair is the one that then had the highest work of separation less the cost of its two cuts, which is the potential's less what the bare slabs gain in DFT. Our DFT code's own optimiser moved every atom of the film, in the joined cell and alone, and the substrate's outer layers in the joined cell. The bare substrate stayed as it was. Band edges are those of the unstrained bulk crystals in HSE06, plus any spin–orbit shift, lined up by the atoms' potentials in each slab's middle, and followed to the interface along any field there. The spin–orbit shifts of CuScO₂ and BaTiO₃ are from r²SCAN in VASP.", "check_against_measurements": {"summary": "The valence offsets were compared with published measurements on 103 pairs, whatever face was measured, and the conduction offsets on 40, many of them derived from measured gaps. They were 0.91 and 0.93 eV off (root mean square). Half of the valence offsets were within 0.38 eV, but 19 missed by over 1 eV, and the worst by 3.9 eV. Sorted afterwards, those with a face that is said to be made neutral by a partly filled plane, or with a warning of a field, did no better than predicting no change, and those with a gap of over 6 eV were about 1.2 eV off. The work and the dipole are unchecked. About a fifth of the library was added after this comparison: most of its magnets, ordered alloys and semimetals, every crystal of over 24 atoms, and those with Pr, Nd or a noble gas.", "properties": {"valence offset": {"bar": "missed, with a mean error in a change of 0.92 eV, against a bar of 0.35 and 1.76 for predicting no change", "least_change_taken_as_resolved": "0.95 eV"}, "conduction offset": {"bar": "missed, with a mean error in a change of 0.70 eV, against a bar of 0.35 and 1.42 for predicting no change", "least_change_taken_as_resolved": "0.95 eV"}}}, "warnings": ["Nothing tests how far the two crystals would react in time, or whether this interface could be grown. Other faces, endings or oxygen contents can give very different values."], "caution": "Some of these results are doubtful; see the notes after them.", "substrate": {"formula": "CuScO2", "space_group": "P6_3/mmc", "lattice_lengths_A": [3.212, 3.212, 11.378], "face": "(11-22)", "cells_in_the_ending": 1, "outer_planes_before_relaxing": "ScO, O at 0.6 Å, Cu₂ at 1.0 Å, Sc₂O₂ at 1.7 Å (the cut goes through a plane of Sc₂O₂, and leaves it partly filled, with ScO)", "on_the_relaxed_bare_face": "each element's outermost atom lies at a depth of 0.0 Å for O, 0.4 Å for Sc and 1.2 Å for Cu", "hse06_gap_eV": 3.65, "r2scan_rvv10_gap_without_spin_orbit_coupling_eV": 2.55, "spin_orbit_coupling_included": true, "bare_ionisation_energy_eV": 5.63, "bare_electron_affinity_eV": 1.98}, "film": {"formula": "BaTiO3", "space_group": "R3m", "lattice_lengths_A": [5.654, 5.654, 6.944], "face": "(11-20)", "cells_in_the_ending": 1, "outer_planes_before_relaxing": "O, BaTiO at 1.4 Å, O₂ at 2.8 Å (the cut goes through a plane of O₂, and leaves it partly filled, with O)", "on_the_relaxed_bare_face": "each element's outermost atom lies at a depth of 0.0 Å for O, 1.0 Å for Ba and 1.3 Å for Ti", "note": "The lattice lengths are the unstrained crystal's, and the bare levels the strained film's.", "hse06_gap_eV": 3.67, "r2scan_rvv10_gap_without_spin_orbit_coupling_eV": 2.59, "spin_orbit_coupling_included": true, "bare_ionisation_energy_eV": 7.07, "bare_electron_affinity_eV": 3.4}, "fit": "3 cells of BaTiO₃(11-20) on 1 of CuScO₂(11-22), with [1-102] along [1-100], in 65.8 Å² and 201 atoms; the film is strained by −1.5% and −1.8% in the plane, and started at +1.1% along its normal", "values": {"valence_offset_eV": -2.39, "conduction_offset_eV": -2.38, "work_of_separation_J_per_m2": 1.77, "shortest_distance_across_A": 1.88, "interface_dipole_eV": -0.95, "alignment": "staggered (type II), with the lower conduction edge in BaTiO₃ and the higher valence edge in CuScO₂"}, "standard_errors": {}, "definitions": {"valence_offset_eV": "The film's valence edge less the substrate's.", "conduction_offset_eV": "The film's conduction edge less the substrate's.", "work_of_separation_J_per_m2": "The energy to part the interface into two relaxed slabs, with the film still strained.", "shortest_distance_across_A": "The shortest distance between an atom of the substrate and one of the film.", "interface_dipole_eV": "How far joining raises the film's levels against the substrate's, from where a common vacuum level puts them."}, "search": ["the learned potential PET-MAD, with D3's dispersion, relaxed 96 placings of 3 pairs of endings, and has a work of separation of 1.87 J/m² for this one", "CuScO₂ ends, before relaxing and in one cell of its face, in ScO, O at 0.6 Å, Cu₂ at 1.0 Å, Sc₂O₂ at 1.7 Å (the cut goes through a plane of Sc₂O₂, and leaves it partly filled, with ScO)", "BaTiO₃ ends, before relaxing and in one cell of its face, in O, BaTiO at 1.4 Å, O₂ at 2.8 Å (the cut goes through a plane of O₂, and leaves it partly filled, with O)"], "other_endings": ["ranked 0.16 J/m² behind, while the films were nearly rigid, was the pair with CuScO₂ ending in Cu, Sc₂O₂ at 0.6 Å, O₂ at 1.0 Å, Cu₂ at 1.5 Å (the cut goes through a plane of Cu₂, and leaves it partly filled, with Cu)", "ranked 0.23 J/m² behind, while the films were nearly rigid, was the pair with CuScO₂ ending in O, Cu at 0.5 Å, Sc₂O at 1.2 Å, O₂ at 1.5 Å (the cut goes through a plane of Sc₂O₂, and leaves it partly filled, with O)", "only the first pair of endings had its film freed, so the others' values aren't given"], "bonding": "shortest distance across 1.88 Å (O–Cu, the film's atom first); contacts within 1.17 times their covalent radii and 0.7 Å of both atoms' shortest: O–Cu 1.5 per nm² at 1.88 Å, Ti–O 1.5 per nm² at 1.92 Å, O–Sc 6.1 per nm² at 2.13–2.43 Å, Ba–O 3.0 per nm² at 2.58–2.64 Å", "structure": {"cell_A": [[5.564, 0.0, 0.0], [0.0, 11.823, 0.0], [0.0, 0.0, 51.84]], "symbols": "O Sc O Cu Cu O O Sc Sc O O Cu Cu O O Sc Sc O O Cu Cu O O Sc Sc O O Cu Cu O O Sc Sc O O Cu Cu O O Sc Sc O O Cu Cu O O Sc Sc O O Cu Cu O O Sc Sc O O Cu Cu O O Sc Sc O O Cu Cu O O Sc Sc O O Cu Cu O O Sc Sc O O Cu Cu O O Sc Sc O O Cu Cu O Sc O O Ba Ti O O O Ba Ti O O O Ba Ti O O O Ba Ti O O O Ba Ti O O O Ba Ti O O O Ba Ti O O O Ba Ti O O O Ba Ti O O O Ba Ti O O O Ba Ti O O O Ba Ti O O O Ba Ti O O O Ba Ti O O O Ba Ti O O O Ba Ti O O O Ba Ti O O O Ba Ti O O O Ba Ti O O O Ba Ti O O O Ba Ti O O", "substrate_atoms": 96, "positions_from_the_learned_potential_A": [[4.54, 3.93, 6.53], [2.82, 4.63, 6.9], [1.18, 5.81, 7.13], [1.12, 7.5, 7.74], [1.17, 1.66, 8.63], [1.85, 3.3, 8.06], [1.05, 9.28, 8.11], [5.56, 4.46, 8.09], [2.76, 10.22, 8.47], [3.69, 5.34, 8.62], [4.47, 11.27, 8.64], [3.62, 7.08, 9.13], [4.48, 1.16, 9.17], [4.62, 2.93, 9.58], [3.7, 8.85, 9.58], [2.77, 3.97, 9.88], [5.55, 9.86, 9.75], [0.93, 4.91, 10.15], [1.85, 10.83, 10.15], [0.95, 6.68, 10.6], [1.92, 0.74, 10.71], [1.85, 2.5, 11.14], [0.92, 8.44, 11.11], [5.55, 3.53, 11.36], [2.78, 9.37, 11.44], [3.7, 4.48, 11.69], [4.62, 10.38, 11.67], [3.7, 6.23, 12.16], [4.61, 0.31, 12.17], [4.64, 2.07, 12.65], [3.71, 7.98, 12.65], [2.78, 3.05, 12.93], [5.56, 8.97, 12.93], [0.93, 4.04, 13.21], [1.85, 9.95, 13.21], [0.93, 5.79, 13.7], [1.85, 11.7, 13.7], [1.85, 1.64, 14.2], [0.93, 7.55, 14.2], [5.56, 2.62, 14.47], [2.78, 8.53, 14.47], [3.71, 3.6, 14.75], [4.64, 9.51, 14.75], [3.71, 5.36, 15.25], [4.64, 11.27, 15.25], [4.64, 1.2, 15.74], [3.71, 7.11, 15.74], [2.78, 2.18, 16.02], [5.56, 8.09, 16.02], [0.93, 3.16, 16.3], [1.85, 9.07, 16.3], [0.93, 4.92, 16.79], [1.85, 10.83, 16.79], [1.85, 0.76, 17.29], [0.93, 6.68, 17.29], [5.56, 1.75, 17.57], [2.78, 7.66, 17.57], [3.71, 2.73, 17.84], [4.64, 8.64, 17.84], [3.71, 4.48, 18.34], [4.64, 10.39, 18.34], [4.64, 0.33, 18.83], [3.71, 6.24, 18.83], [2.78, 1.31, 19.11], [5.56, 7.22, 19.11], [0.93, 2.29, 19.39], [1.85, 8.2, 19.39], [0.95, 4.05, 19.88], [1.85, 9.96, 19.88], [1.85, 11.71, 20.4], [0.95, 5.81, 20.32], [5.56, 0.88, 20.67], [2.79, 6.8, 20.65], [3.7, 1.83, 20.96], [4.63, 7.8, 20.83], [3.68, 3.61, 21.43], [4.65, 9.51, 21.42], [4.64, 11.25, 21.96], [3.71, 5.39, 21.87], [2.74, 0.35, 22.31], [0.01, 6.4, 22.13], [0.91, 1.37, 22.52], [1.84, 7.41, 22.44], [1.06, 3.18, 22.7], [1.77, 9.15, 23.0], [1.79, 10.86, 23.6], [1.06, 4.95, 23.23], [5.51, 11.73, 23.72], [2.87, 6.09, 23.74], [3.79, 0.96, 24.02], [4.51, 7.26, 23.58], [3.76, 2.75, 23.99], [4.87, 8.89, 24.25], [3.8, 4.44, 24.57], [0.16, 4.78, 24.99], [1.52, 6.34, 25.62], [4.42, 2.65, 45.31], [3.04, 4.62, 44.25], [0.05, 2.65, 44.04], [0.41, 4.63, 44.15], [4.49, 2.66, 42.64], [1.78, 2.66, 42.75], [0.24, 4.6, 41.23], [2.95, 2.59, 41.28], [3.07, 4.65, 41.29], [1.69, 2.66, 39.87], [4.46, 2.66, 39.85], [3.02, 4.59, 38.4], [0.2, 2.58, 38.38], [0.26, 4.65, 38.42], [4.47, 2.66, 37.01], [1.68, 2.66, 36.99], [0.24, 4.59, 35.54], [2.98, 2.58, 35.52], [3.04, 4.65, 35.57], [1.69, 2.66, 34.15], [4.46, 2.66, 34.14], [3.02, 4.59, 32.69], [0.2, 2.58, 32.66], [0.26, 4.65, 32.71], [4.45, 2.62, 31.24], [1.65, 2.61, 31.23], [0.25, 4.65, 29.87], [3.04, 2.64, 29.86], [3.05, 4.53, 29.84], [1.65, 2.54, 28.39], [4.32, 2.49, 28.28], [2.98, 4.62, 27.08], [0.33, 2.6, 27.16], [0.14, 4.57, 27.18], [1.01, 2.9, 25.5], [4.42, 6.59, 45.31], [3.04, 8.56, 44.25], [0.05, 6.59, 44.04], [0.41, 8.57, 44.15], [4.49, 6.6, 42.64], [1.78, 6.6, 42.75], [0.24, 8.54, 41.23], [2.95, 6.53, 41.28], [3.07, 8.59, 41.29], [1.69, 6.6, 39.87], [4.46, 6.6, 39.85], [3.02, 8.53, 38.4], [0.2, 6.52, 38.38], [0.26, 8.59, 38.42], [4.47, 6.6, 37.01], [1.68, 6.6, 36.99], [0.24, 8.53, 35.54], [2.98, 6.52, 35.52], [3.04, 8.59, 35.57], [1.69, 6.6, 34.15], [4.46, 6.6, 34.14], [3.02, 8.53, 32.69], [0.2, 6.52, 32.66], [0.26, 8.59, 32.71], [4.43, 6.59, 31.33], [1.64, 6.59, 31.28], [0.24, 8.54, 29.87], [3.02, 6.66, 29.81], [3.02, 8.6, 29.82], [1.71, 6.58, 28.48], [4.46, 6.65, 28.59], [3.01, 8.47, 26.78], [0.23, 6.69, 27.02], [0.35, 8.59, 27.07], [4.41, 6.48, 25.97], [4.42, 10.53, 45.31], [3.04, 0.68, 44.25], [0.05, 10.53, 44.04], [0.41, 0.69, 44.15], [4.49, 10.54, 42.64], [1.78, 10.54, 42.75], [0.24, 0.66, 41.23], [2.95, 10.48, 41.28], [3.07, 0.7, 41.29], [1.69, 10.54, 39.87], [4.46, 10.54, 39.85], [3.02, 0.65, 38.4], [0.2, 10.46, 38.38], [0.26, 0.71, 38.42], [4.47, 10.54, 37.01], [1.68, 10.54, 36.99], [0.24, 0.65, 35.54], [2.98, 10.46, 35.52], [3.04, 0.71, 35.57], [1.69, 10.54, 34.15], [4.46, 10.54, 34.14], [3.02, 0.65, 32.69], [0.2, 10.46, 32.66], [0.26, 0.71, 32.71], [4.45, 10.53, 31.25], [1.64, 10.54, 31.21], [0.22, 0.65, 29.85], [2.94, 10.57, 29.82], [3.04, 0.63, 29.86], [1.68, 10.58, 28.28], [4.36, 10.55, 28.29], [3.0, 0.68, 26.47], [0.13, 10.53, 27.1], [0.27, 0.63, 26.84], [4.91, 10.41, 25.35]], "relaxed_positions_A": [[4.54, 3.93, 6.53], [2.82, 4.63, 6.9], [1.18, 5.81, 7.13], [1.12, 7.5, 7.74], [1.17, 1.66, 8.63], [1.85, 3.3, 8.06], [1.05, 9.28, 8.11], [5.56, 4.46, 8.09], [2.76, 10.22, 8.47], [3.69, 5.34, 8.62], [4.47, 11.27, 8.64], [3.62, 7.08, 9.13], [4.48, 1.16, 9.17], [4.62, 2.93, 9.58], [3.7, 8.85, 9.58], [2.77, 3.97, 9.88], [5.55, 9.86, 9.75], [0.93, 4.91, 10.15], [1.85, 10.83, 10.15], [0.95, 6.68, 10.6], [1.92, 0.74, 10.71], [1.85, 2.5, 11.14], [0.92, 8.44, 11.11], [5.55, 3.53, 11.36], [2.78, 9.37, 11.44], [3.7, 4.48, 11.69], [4.62, 10.38, 11.67], [3.7, 6.23, 12.16], [4.61, 0.31, 12.17], [4.64, 2.07, 12.65], [3.71, 7.98, 12.65], [2.78, 3.05, 12.93], [5.56, 8.97, 12.93], [0.93, 4.04, 13.21], [1.85, 9.95, 13.21], [0.93, 5.79, 13.7], [1.85, 11.7, 13.7], [1.85, 1.64, 14.2], [0.93, 7.55, 14.2], [5.56, 2.62, 14.47], [2.78, 8.53, 14.47], [3.71, 3.6, 14.75], [4.64, 9.51, 14.75], [3.71, 5.36, 15.25], [4.64, 11.27, 15.25], [4.64, 1.2, 15.74], [3.71, 7.11, 15.74], [2.78, 2.18, 16.02], [5.56, 8.09, 16.02], [0.93, 3.16, 16.3], [1.85, 9.07, 16.3], [0.93, 4.92, 16.79], [1.85, 10.83, 16.79], [1.85, 0.76, 17.29], [0.93, 6.68, 17.29], [5.56, 1.75, 17.57], [2.78, 7.66, 17.57], [3.71, 2.73, 17.84], [4.64, 8.64, 17.84], [3.71, 4.48, 18.34], [4.64, 10.39, 18.34], [4.64, 0.33, 18.83], [3.71, 6.24, 18.83], [2.78, 1.31, 19.11], [5.56, 7.22, 19.11], [0.93, 2.29, 19.39], [1.85, 8.2, 19.39], [0.95, 4.04, 19.9], [1.84, 9.96, 19.88], [1.84, 11.71, 20.4], [0.95, 5.81, 20.33], [5.55, 0.88, 20.67], [2.79, 6.8, 20.64], [3.69, 1.83, 20.96], [4.64, 7.8, 20.84], [3.66, 3.6, 21.44], [4.66, 9.51, 21.43], [4.63, 11.24, 21.95], [3.71, 5.39, 21.89], [2.74, 0.36, 22.3], [0.01, 6.39, 22.13], [0.9, 1.35, 22.52], [1.84, 7.42, 22.44], [1.06, 3.17, 22.7], [1.78, 9.16, 23.02], [1.8, 10.86, 23.64], [1.08, 4.94, 23.23], [5.51, 11.7, 23.71], [2.87, 6.09, 23.74], [3.8, 0.97, 24.01], [4.53, 7.24, 23.61], [3.77, 2.76, 24.02], [4.86, 8.89, 24.27], [3.81, 4.45, 24.58], [0.17, 4.75, 25.0], [1.52, 6.34, 25.62], [4.36, 2.64, 45.28], [3.01, 4.62, 44.23], [0.01, 2.64, 44.03], [0.37, 4.61, 44.12], [4.46, 2.65, 42.61], [1.74, 2.65, 42.73], [0.21, 4.61, 41.23], [2.9, 2.61, 41.28], [3.04, 4.62, 41.27], [1.64, 2.65, 39.86], [4.43, 2.65, 39.78], [2.98, 4.61, 38.41], [0.14, 2.61, 38.41], [0.25, 4.62, 38.4], [4.43, 2.65, 36.97], [1.66, 2.64, 36.95], [0.21, 4.61, 35.55], [2.95, 2.6, 35.59], [3.03, 4.62, 35.56], [1.64, 2.64, 34.12], [4.44, 2.64, 34.08], [3.01, 4.61, 32.7], [0.22, 2.61, 32.75], [0.24, 4.61, 32.72], [4.44, 2.62, 31.24], [1.65, 2.62, 31.25], [0.26, 4.63, 29.89], [3.05, 2.64, 29.91], [3.05, 4.55, 29.87], [1.64, 2.55, 28.43], [4.31, 2.5, 28.31], [2.99, 4.6, 27.09], [0.33, 2.6, 27.18], [0.13, 4.56, 27.19], [1.08, 2.9, 25.55], [4.37, 6.58, 45.29], [3.01, 8.55, 44.23], [0.02, 6.58, 44.03], [0.37, 8.56, 44.12], [4.46, 6.59, 42.62], [1.75, 6.59, 42.74], [0.21, 8.54, 41.23], [2.91, 6.55, 41.26], [3.04, 8.57, 41.27], [1.65, 6.59, 39.88], [4.44, 6.59, 39.8], [2.98, 8.53, 38.41], [0.15, 6.55, 38.37], [0.25, 8.58, 38.4], [4.43, 6.59, 37.01], [1.65, 6.59, 36.99], [0.21, 8.53, 35.55], [2.97, 6.54, 35.51], [3.02, 8.59, 35.56], [1.64, 6.59, 34.18], [4.41, 6.59, 34.18], [2.99, 8.54, 32.7], [0.21, 6.55, 32.66], [0.25, 8.58, 32.73], [4.41, 6.59, 31.38], [1.61, 6.59, 31.35], [0.24, 8.56, 29.89], [3.04, 6.65, 29.8], [3.02, 8.58, 29.85], [1.7, 6.58, 28.51], [4.45, 6.64, 28.63], [3.01, 8.5, 26.8], [0.25, 6.68, 27.02], [0.34, 8.58, 27.1], [4.39, 6.5, 26.01], [4.36, 10.52, 45.28], [3.0, 0.67, 44.23], [0.01, 10.52, 44.03], [0.37, 0.68, 44.12], [4.46, 10.53, 42.61], [1.74, 10.53, 42.73], [0.21, 0.66, 41.23], [2.9, 10.49, 41.27], [3.04, 0.69, 41.27], [1.64, 10.53, 39.87], [4.43, 10.53, 39.78], [2.98, 0.66, 38.42], [0.13, 10.49, 38.4], [0.25, 0.69, 38.39], [4.43, 10.54, 36.98], [1.66, 10.54, 36.95], [0.21, 0.66, 35.56], [2.92, 10.48, 35.57], [3.03, 0.7, 35.55], [1.65, 10.54, 34.13], [4.43, 10.54, 34.09], [3.0, 0.66, 32.71], [0.15, 10.49, 32.73], [0.25, 0.68, 32.69], [4.43, 10.52, 31.26], [1.64, 10.53, 31.2], [0.22, 0.66, 29.87], [2.94, 10.57, 29.86], [3.03, 0.63, 29.89], [1.68, 10.58, 28.28], [4.37, 10.54, 28.31], [2.99, 0.66, 26.44], [0.13, 10.54, 27.11], [0.25, 0.63, 26.86], [4.9, 10.41, 25.37]], "largest_force_eV_per_A": 0.04}, "notes_on_the_results": {"warnings": ["CuScO₂'s bare levels, and so the dipole, are those of its partly filled plane, and may be far from a real surface's. So may the line-up, where the crystals hardly bond.", "BaTiO₃'s bare levels, and so the dipole, are those of its partly filled plane, and may be far from a real surface's. So may the line-up, where the crystals hardly bond.", "The joined cell has rearranged, moving an atom of O in BaTiO₃ by 2.2 Å, and another search could end elsewhere.", "Alone, the slab of CuScO₂ has rearranged, moving an atom of Cu by 1.3 Å. Its bare levels are that slab's, and the work is measured against it.", "Alone, the slab of BaTiO₃ has rearranged, moving an atom of O by 2.8 Å. Its bare levels are that slab's, and the work is measured against it.", "The film is thin, and has vacuum above it, so one under an electrode could keep more polarisation. Where the cell is wide enough, it may have lost its field by splitting into columns that are polarised in opposite directions, in a pattern that depends on the cell and can differ between the joined cell and the film alone. The comparison with measurements had nearly rigid films, and doesn't test a freed one.", "The pairs of endings were ranked with nearly rigid films, and another could come first if its film were freed too. The standard errors don't allow for that, or for a tie."]}, "run_times": ["structure search with the learned potential PET-MAD and D3 (201 atoms): 744 s on 16 vCPUs (AMD EPYC).", "r²SCAN+rVV10 potentials and edges of a bulk crystal in our DFT code, 2 runs (5 to 8 atoms): 4 to 8 s each on 16 vCPUs (AMD EPYC, Intel Xeon).", "HSE06 band edges of a bulk crystal in our DFT code, 2 runs (5 to 8 atoms): 6 s each on 16 vCPUs (AMD EPYC).", "r²SCAN+rVV10 relaxation of a slab in our DFT code, 7 runs (96 to 201 atoms): 75 to 1,284 s each on 16 vCPUs (AMD EPYC).", "r²SCAN+rVV10 single point of a slab in our DFT code, 7 runs (96 to 201 atoms): 48 to 412 s each on 16 vCPUs (AMD EPYC).", "r²SCAN+rVV10 single point of a slab in our DFT code, 2 runs (201 atoms): 234 to 823 s each on 16 vCPUs (Intel Xeon).", "r²SCAN+rVV10 single point of a slab in our DFT code, 3 runs (96 to 105 atoms): 82 to 206 s each on 8 vCPUs (AMD EPYC, Intel Xeon).", "potentials and band edges of a bulk crystal in our DFT code, in r²SCAN+rVV10, 2 runs (5 to 8 atoms): 4 to 6 s each on 16 vCPUs (AMD EPYC, Intel Xeon).", "r²SCAN+rVV10 relaxation of a slab in our DFT code, by its own optimiser, 2 runs (105 to 201 atoms): 167 to 336 s each on 32 vCPUs (AMD EPYC, Intel Xeon).", "HSE06 band edges of CuScO₂, at listed points and over the zone, in our DFT code (8 atoms): 10 s on 16 vCPUs (AMD EPYC).", "HSE06 band edges of BaTiO₃, at listed points and over the zone, in our DFT code (5 atoms): 9 s on 16 vCPUs (AMD EPYC)."]}